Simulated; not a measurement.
{"material": "P4₂/mnm IrO₂(110) on P4/nmm LaOF(001)", "family": "metals on semiconductors and insulators", "design": {"substrate": "LaOF", "film": "IrO2", "fit": 1}, "method": "One abrupt interface between two stoichiometric slabs in vacuum, at 0 K, with the film strained to the substrate. Each crystal was relaxed beforehand in r²SCAN+rVV10 in VASP. The learned potential PET-MAD ranked its faces and endings, and with D3 chose the arrangement, and but for a ferromagnet set the film's thinning and inner displacements and each slab's far face, which DFT holds as they are. r²SCAN+rVV10 in our DFT code (PAW, 480 eV, dipole correction) relaxed up to 6 Å on each side of the interface, and the same atoms of each slab alone, for up to three pairs of endings. The values are those of the pair with the highest work of separation less what its two cuts cost in the potential. Band edges are those of the unstrained bulk crystals in HSE06, plus any spin–orbit shift from r²SCAN in VASP, lined up by the atoms' potentials in each slab's middle, and followed to the interface along any field there.", "check_against_measurements": {"summary": "The barriers were compared with published measurements on 249 pairs, whatever face was measured and with a pair's two barriers related by its measured gap, and were 0.45 eV off for electrons and 0.53 for holes (root mean square), with the largest misses on wide gaps. Their differences between two substrates under one metal beat predicting none, though for electrons only narrowly without the gaps of over 5 eV, but those between two metals on one substrate didn't: they were 0.44 eV off against 0.38, though 70% of those measured at 0.2 eV or more had the right sign. The works were compared with those of 62 pairs, mostly from liquid drops on ceramics or glass and then raised by 28% (the median by which the solid metals' calculated surface energies exceed their liquids' measured surface tensions), and were 0.76 J/m² too high on average, most of all on nitrides, SiC and diamond, and their differences were worse than predicting none (1.04 against 0.54 J/m²). The dipole is unchecked. Where two metals' barriers were calculated to differ by 0.65 eV or more, the measured difference was typically a third of that, so a ranking of metals is the calculation's, and may not hold in real contacts. The 25 electron barriers that were calculated at 0.6 eV or less, with 1.5 eV or more for holes, were 0.5 eV too low on average. About a fifth of the library was added after this comparison: most of its magnets, ordered alloys and semimetals, every crystal of over 24 atoms, and those with Pr, Nd or a noble gas. Eleven electron barriers with those metals, seven of them Cr's, were then 0.77 eV off, or 0.43 without Cr on BN, which was 2.2 eV too low. Three more were stopped unfinished.", "properties": {"electron barrier": {"bar": "missed, with an error in a change of substrate of 0.63 eV, against a bar of 0.40 and 1.31 for predicting no change", "least_change_taken_as_resolved": "0.65 eV"}, "hole barrier": {"bar": "missed, with an error in a change of substrate of 0.80 eV, against a bar of 0.40 and 1.71 for predicting no change", "least_change_taken_as_resolved": "0.8 eV"}}, "failed": {"a barrier's change between two metals on one substrate": "an error of 0.44 eV, against a bar of 0.40 and 0.38 for predicting no change", "work of separation": "an error in a change of 1.04 J/m², against a bar of 0.45 and 0.54 for predicting no change"}}, "known_limit": "An outer plane is only partly filled on LaOF(001) (which keeps F of a plane of F₂). Such a face's bare levels may be far from a real surface's, and so may the line-up where the crystals hardly bond. Against measurements of liquid metals on crystals with a gap, this method's works of separation did worse than predicting no change. They are those of ideal, clean faces, and can be many times the measured ones, above all on diamond, SiC and nitrides.", "warnings": ["Nothing tests whether the two crystals would react, or whether this interface could be grown. Other faces, endings or oxygen contents can give very different values."], "caution": "Some of these results are doubtful; see the notes after them.", "substrate": {"formula": "LaOF", "space_group": "P4/nmm", "lattice_lengths_A": [4.059, 4.059, 5.797], "face": "(001)", "cells_in_the_ending": 1, "outer_planes_before_relaxing": "F, La at 1.6 Å, O₂ at 2.9 Å", "hse06_gap_eV": 6.39, "spin_orbit_coupling_included": true, "bare_ionisation_energy_eV": 7.66, "bare_electron_affinity_eV": 1.26}, "film": {"formula": "IrO2", "space_group": "P4_2/mnm", "lattice_lengths_A": [4.47, 4.47, 3.159], "face": "(110)", "cells_in_the_ending": 1, "outer_planes_before_relaxing": "O, Ir₂O₂ at 1.2 Å, O at 2.4 Å", "bare_work_function_eV": 6.08}, "fit": "4 cells of IrO₂(110) on 5 of LaOF(001), with [1-12] along [120], in 82.4 Å² and 216 atoms; the film is strained by +1.6% and +1.5% in the plane and −0.5% along its normal", "values": {"electron_barrier_eV": 4.27, "hole_barrier_eV": 2.12, "work_of_separation_J_per_m2": 1.87, "shortest_distance_across_A": 2.02, "interface_dipole_eV": 0.54}, "standard_errors": {}, "definitions": {"electron_barrier_eV": "The substrate's conduction edge less the Fermi level.", "hole_barrier_eV": "The Fermi level less the substrate's valence edge.", "work_of_separation_J_per_m2": "The energy to part the interface into two relaxed slabs, with the film still strained.", "shortest_distance_across_A": "The shortest distance between an atom of the substrate and one of the film.", "interface_dipole_eV": "How far joining raises the film's levels against the substrate's, from where a common vacuum level puts them."}, "search": ["the learned potential PET-MAD, with D3's dispersion, relaxed 32 placings, and has a work of separation of 1.76 J/m² for this one", "LaOF ends, before relaxing and in one cell of its face, in F, La at 1.6 Å, O₂ at 2.9 Å", "IrO₂ ends, before relaxing and in one cell of its face, in O, Ir₂O₂ at 1.2 Å, O at 2.4 Å"], "other_endings": [], "bonding": "shortest distance across 2.02 Å (Ir–F, the film's atom first); contacts within 1.17 times their covalent radii and 0.7 Å of both atoms' shortest: Ir–F 4.9 per nm² at 2.02–2.03 Å, O–La 3.6 per nm² at 2.36–2.65 Å", "structure": {"cell_A": [[4.059, 8.117, 0.0], [-8.117, 4.059, 0.0], [0.0, 0.0, 50.4]], "symbols": "F La O O La F F La O O La F F La O O La F F La O O La F F La O O La F F La O O La F F La O O La F F La O O La F F La O O La F F La O O La F F La O O La F F La O O La F F La O O La F F La O O La F F La O O La F F La O O La F F La O O La F F La O O La F F La O O La F F La O O La F O Ir Ir O O O O Ir Ir O O O O Ir Ir O O O O Ir Ir O O O O Ir Ir O O O O Ir Ir O O O O Ir Ir O O O O Ir Ir O O O O Ir Ir O O O O Ir Ir O O O O Ir Ir O O O O Ir Ir O O O O Ir Ir O O O O Ir Ir O O O O Ir Ir O O O O Ir Ir O O O", "substrate_atoms": 120, "positions_from_the_learned_potential_A": [[-4.03, 4.06, 7.52], [-4.06, 6.08, 8.88], [-4.06, 4.06, 10.27], [-2.03, 6.09, 10.03], [-2.03, 4.06, 11.41], [-4.06, 4.06, 13.07], [-2.03, 6.09, 13.07], [-4.06, 6.09, 14.72], [-4.06, 4.06, 15.97], [-2.03, 6.09, 15.97], [-2.03, 4.06, 17.23], [-4.06, 4.06, 18.87], [-2.03, 6.09, 18.87], [-4.06, 6.09, 20.52], [-4.06, 4.06, 21.77], [-2.03, 6.09, 21.77], [-2.03, 4.06, 23.02], [-4.06, 4.06, 24.67], [-2.03, 6.09, 24.67], [-4.05, 6.14, 26.38], [-4.12, 4.12, 27.55], [-2.03, 6.1, 27.63], [-2.13, 3.98, 28.77], [-3.22, 6.6, 30.24], [-4.03, 8.12, 7.52], [-4.06, 10.14, 8.88], [-4.06, 8.12, 10.27], [-2.03, 10.15, 10.03], [-2.03, 8.12, 11.41], [-4.06, 8.12, 13.07], [-2.03, 10.15, 13.07], [-4.06, 10.15, 14.72], [-4.06, 8.12, 15.97], [-2.03, 10.15, 15.97], [-2.03, 8.12, 17.23], [-4.06, 8.12, 18.87], [-2.03, 10.15, 18.87], [-4.06, 10.15, 20.52], [-4.06, 8.12, 21.77], [-2.03, 10.15, 21.77], [-2.03, 8.12, 23.02], [-4.06, 8.12, 24.67], [-2.03, 10.15, 24.67], [-4.1, 10.16, 26.38], [-4.05, 8.16, 27.66], [-2.08, 10.16, 27.57], [-1.97, 8.21, 28.87], [-3.75, 1.96, 29.2], [-8.09, 4.06, 7.52], [-0.0, 2.02, 8.88], [-0.0, 0.0, 10.27], [-6.09, 6.09, 10.03], [-6.09, 4.06, 11.41], [0.0, 0.0, 13.07], [-6.09, 6.09, 13.07], [-0.0, 2.03, 14.72], [0.0, 0.0, 15.97], [-6.09, 6.09, 15.97], [-6.09, 4.06, 17.23], [0.0, 0.0, 18.87], [-6.09, 6.09, 18.87], [-0.0, 2.03, 20.52], [0.0, 0.0, 21.77], [-6.09, 6.09, 21.77], [-6.09, 4.06, 23.02], [0.0, 0.0, 24.67], [-6.09, 6.09, 24.67], [0.05, 2.01, 26.34], [-4.05, 12.16, 27.61], [-6.07, 6.1, 27.61], [-6.09, 4.02, 28.87], [-6.12, 5.98, 30.31], [0.03, 4.06, 7.52], [-0.0, 6.08, 8.88], [-0.0, 4.06, 10.27], [2.03, 6.09, 10.03], [2.02, 4.06, 11.41], [-0.0, 4.06, 13.07], [2.03, 6.09, 13.07], [-0.0, 6.09, 14.72], [-0.0, 4.06, 15.97], [2.03, 6.09, 15.97], [2.03, 4.06, 17.23], [-0.0, 4.06, 18.87], [2.03, 6.09, 18.87], [-0.0, 6.09, 20.52], [-0.0, 4.06, 21.77], [2.03, 6.09, 21.77], [2.03, 4.06, 23.02], [-0.0, 4.06, 24.67], [2.03, 6.09, 24.67], [-0.03, 6.04, 26.37], [0.01, 4.03, 27.71], [1.99, 6.08, 27.65], [-6.07, 8.1, 28.93], [-0.02, 7.54, 30.24], [0.03, 8.12, 7.52], [-0.0, 10.14, 8.88], [-0.0, 8.12, 10.27], [-2.03, 2.03, 10.03], [2.02, 8.12, 11.41], [-0.0, 8.12, 13.07], [-2.03, 2.03, 13.07], [0.0, 10.15, 14.72], [-0.0, 8.12, 15.97], [-2.03, 2.03, 15.97], [2.03, 8.12, 17.23], [-0.0, 8.12, 18.87], [-2.03, 2.03, 18.87], [0.0, 10.15, 20.52], [-0.0, 8.12, 21.77], [-2.03, 2.03, 21.77], [2.03, 8.12, 23.02], [-0.0, 8.12, 24.67], [-2.03, 2.03, 24.67], [-0.02, 10.16, 26.34], [-0.08, 8.08, 27.43], [-1.96, 2.02, 27.39], [1.88, 8.19, 28.76], [-0.66, 0.98, 30.31], [-3.12, 6.86, 42.88], [-4.14, 9.91, 41.66], [-1.6, 7.37, 41.75], [-2.23, 9.26, 41.79], [-3.0, 11.57, 41.79], [-3.12, 6.86, 40.51], [-4.12, 9.89, 39.75], [-3.11, 6.86, 38.57], [-2.6, 10.41, 38.57], [-7.29, 4.17, 38.58], [-1.98, 8.53, 38.57], [-4.13, 9.9, 37.36], [-3.11, 6.86, 36.6], [-4.13, 9.9, 35.4], [-1.59, 7.37, 35.39], [-2.22, 9.25, 35.41], [-3.0, 11.56, 35.4], [-3.11, 6.89, 34.19], [-4.12, 9.87, 33.45], [-3.11, 6.81, 32.26], [-2.62, 10.39, 32.24], [-7.28, 4.17, 32.3], [-1.97, 8.49, 32.06], [-4.11, 9.88, 30.97], [-0.08, 7.88, 42.88], [-5.15, 2.81, 41.66], [1.45, 8.39, 41.75], [-3.24, 2.16, 41.79], [-4.01, 4.47, 41.79], [-0.07, 7.88, 40.51], [-5.14, 2.79, 39.75], [-0.07, 7.87, 38.57], [-3.62, 3.31, 38.57], [-4.25, 5.18, 38.58], [1.07, 9.54, 38.57], [-5.14, 2.8, 37.36], [-0.07, 7.87, 36.6], [-5.14, 2.79, 35.41], [1.45, 8.38, 35.4], [-3.23, 2.14, 35.42], [-4.0, 4.46, 35.4], [-0.08, 7.91, 34.18], [-5.15, 2.75, 33.46], [-0.05, 7.83, 32.26], [-3.64, 3.27, 32.25], [-4.25, 5.16, 32.3], [1.08, 9.52, 32.17], [-5.23, 2.9, 31.05], [-1.09, 0.78, 42.88], [-2.11, 3.82, 41.66], [0.43, 1.29, 41.75], [-0.2, 3.17, 41.79], [-0.97, 5.48, 41.79], [-1.09, 0.77, 40.51], [-2.09, 3.8, 39.75], [-1.08, 0.77, 38.57], [-0.57, 4.32, 38.57], [-1.2, 6.2, 38.58], [0.05, 2.44, 38.57], [-2.1, 3.81, 37.36], [-1.08, 0.77, 36.6], [-2.1, 3.81, 35.41], [0.44, 1.27, 35.41], [-0.19, 3.16, 35.41], [-0.96, 5.48, 35.39], [-1.1, 0.76, 34.21], [-2.1, 3.78, 33.47], [-1.03, 0.8, 32.3], [-0.55, 4.31, 32.28], [-1.2, 6.17, 32.25], [0.09, 2.45, 32.33], [-2.08, 3.79, 31.09], [-6.16, 5.85, 42.88], [0.94, 4.84, 41.66], [-4.64, 6.36, 41.75], [-5.27, 8.25, 41.79], [2.08, 6.5, 41.79], [-6.16, 5.85, 40.51], [0.95, 4.82, 39.75], [-6.16, 5.84, 38.57], [2.47, 5.33, 38.57], [1.84, 7.21, 38.58], [-5.02, 7.51, 38.57], [0.95, 4.83, 37.36], [-6.15, 5.84, 36.6], [0.95, 4.83, 35.41], [-4.63, 6.35, 35.41], [-5.26, 8.23, 35.41], [2.08, 6.5, 35.4], [-6.15, 5.83, 34.23], [0.97, 4.84, 33.46], [-6.14, 5.85, 32.33], [2.49, 5.33, 32.23], [1.89, 7.22, 32.17], [-5.01, 7.5, 32.22], [0.96, 4.79, 31.03]], "relaxed_positions_A": [[-4.03, 4.06, 7.52], [-4.06, 6.08, 8.88], [-4.06, 4.06, 10.27], [-2.03, 6.09, 10.03], [-2.03, 4.06, 11.41], [-4.06, 4.06, 13.07], [-2.03, 6.09, 13.07], [-4.06, 6.09, 14.72], [-4.06, 4.06, 15.97], [-2.03, 6.09, 15.97], [-2.03, 4.06, 17.23], [-4.06, 4.06, 18.87], [-2.03, 6.09, 18.87], [-4.06, 6.09, 20.52], [-4.06, 4.06, 21.77], [-2.03, 6.09, 21.77], [-2.03, 4.06, 23.02], [-4.06, 4.06, 24.67], [-2.03, 6.09, 24.67], [-4.05, 6.13, 26.34], [-4.11, 4.11, 27.53], [-2.03, 6.09, 27.62], [-2.12, 3.96, 28.76], [-3.19, 6.64, 30.28], [-4.03, 8.12, 7.52], [-4.06, 10.14, 8.88], [-4.06, 8.12, 10.27], [-2.03, 10.15, 10.03], [-2.03, 8.12, 11.41], [-4.06, 8.12, 13.07], [-2.03, 10.15, 13.07], [-4.06, 10.15, 14.72], [-4.06, 8.12, 15.97], [-2.03, 10.15, 15.97], [-2.03, 8.12, 17.23], [-4.06, 8.12, 18.87], [-2.03, 10.15, 18.87], [-4.06, 10.15, 20.52], [-4.06, 8.12, 21.77], [-2.03, 10.15, 21.77], [-2.03, 8.12, 23.02], [-4.06, 8.12, 24.67], [-2.03, 10.15, 24.67], [-4.09, 10.16, 26.35], [-4.05, 8.15, 27.65], [-2.07, 10.16, 27.57], [-1.96, 8.19, 28.81], [-3.68, 1.97, 29.27], [-8.09, 4.06, 7.52], [-0.0, 2.02, 8.88], [-0.0, 0.0, 10.27], [-6.09, 6.09, 10.03], [-6.09, 4.06, 11.41], [0.0, 0.0, 13.07], [-6.09, 6.09, 13.07], [0.0, 2.03, 14.72], [0.0, 0.0, 15.97], [-6.09, 6.09, 15.97], [-6.09, 4.06, 17.23], [0.0, 0.0, 18.87], [-6.09, 6.09, 18.87], [0.0, 2.03, 20.52], [0.0, 0.0, 21.77], [-6.09, 6.09, 21.77], [-6.09, 4.06, 23.02], [0.0, 0.0, 24.67], [-6.09, 6.09, 24.67], [0.05, 2.01, 26.3], [-4.05, 12.16, 27.61], [-6.07, 6.1, 27.6], [-6.08, 4.02, 28.83], [-6.12, 5.98, 30.34], [0.03, 4.06, 7.52], [-0.0, 6.08, 8.88], [-0.0, 4.06, 10.27], [2.03, 6.09, 10.03], [2.02, 4.06, 11.41], [0.0, 4.06, 13.07], [2.03, 6.09, 13.07], [0.0, 6.09, 14.72], [0.0, 4.06, 15.97], [2.03, 6.09, 15.97], [2.03, 4.06, 17.23], [0.0, 4.06, 18.87], [2.03, 6.09, 18.87], [0.0, 6.09, 20.52], [0.0, 4.06, 21.77], [2.03, 6.09, 21.77], [2.03, 4.06, 23.02], [0.0, 4.06, 24.67], [2.03, 6.09, 24.67], [-0.03, 6.03, 26.32], [0.01, 4.02, 27.69], [1.99, 6.07, 27.64], [-6.08, 8.09, 28.89], [-0.02, 7.58, 30.28], [0.03, 8.12, 7.52], [-0.0, 10.14, 8.88], [-0.0, 8.12, 10.27], [-2.03, 2.03, 10.03], [2.02, 8.12, 11.41], [0.0, 8.12, 13.07], [-2.03, 2.03, 13.07], [0.0, 10.15, 14.72], [0.0, 8.12, 15.97], [-2.03, 2.03, 15.97], [2.03, 8.12, 17.23], [0.0, 8.12, 18.87], [-2.03, 2.03, 18.87], [0.0, 10.15, 20.52], [0.0, 8.12, 21.77], [-2.03, 2.03, 21.77], [2.03, 8.12, 23.02], [0.0, 8.12, 24.67], [-2.03, 2.03, 24.67], [-0.02, 10.16, 26.28], [-0.07, 8.08, 27.41], [-1.97, 2.02, 27.37], [1.89, 8.2, 28.72], [-0.71, 0.99, 30.34], [-3.13, 6.87, 42.89], [-4.14, 9.91, 41.68], [-1.61, 7.38, 41.76], [-2.23, 9.27, 41.8], [-3.0, 11.58, 41.8], [-3.13, 6.87, 40.52], [-4.13, 9.89, 39.76], [-3.12, 6.86, 38.58], [-2.61, 10.41, 38.58], [-7.3, 4.18, 38.59], [-1.99, 8.53, 38.58], [-4.13, 9.91, 37.37], [-3.12, 6.86, 36.62], [-4.13, 9.91, 35.42], [-1.6, 7.38, 35.42], [-2.22, 9.26, 35.43], [-3.0, 11.57, 35.43], [-3.12, 6.89, 34.23], [-4.12, 9.89, 33.47], [-3.11, 6.83, 32.3], [-2.62, 10.41, 32.26], [-7.28, 4.18, 32.32], [-1.97, 8.52, 32.18], [-4.11, 9.88, 31.02], [-0.08, 7.88, 42.89], [-5.16, 2.81, 41.68], [1.44, 8.39, 41.76], [-3.25, 2.16, 41.8], [-4.02, 4.47, 41.8], [-0.08, 7.88, 40.52], [-5.14, 2.79, 39.76], [-0.08, 7.88, 38.58], [-3.63, 3.31, 38.58], [-4.25, 5.19, 38.59], [1.06, 9.55, 38.58], [-5.15, 2.8, 37.37], [-0.07, 7.88, 36.62], [-5.15, 2.8, 35.42], [1.44, 8.39, 35.43], [-3.24, 2.15, 35.43], [-4.01, 4.47, 35.43], [-0.08, 7.91, 34.23], [-5.15, 2.78, 33.48], [-0.05, 7.85, 32.3], [-3.64, 3.3, 32.28], [-4.25, 5.18, 32.32], [1.07, 9.55, 32.24], [-5.22, 2.91, 31.07], [-1.1, 0.78, 42.89], [-2.11, 3.83, 41.68], [0.42, 1.29, 41.76], [-0.21, 3.18, 41.8], [-0.97, 5.49, 41.8], [-1.1, 0.78, 40.52], [-2.1, 3.81, 39.76], [-1.09, 0.77, 38.58], [-0.58, 4.32, 38.58], [-1.21, 6.2, 38.59], [0.04, 2.44, 38.58], [-2.1, 3.82, 37.37], [-1.09, 0.77, 36.62], [-2.1, 3.82, 35.43], [0.43, 1.28, 35.43], [-0.19, 3.17, 35.43], [-0.97, 5.49, 35.42], [-1.1, 0.76, 34.25], [-2.1, 3.8, 33.49], [-1.05, 0.8, 32.33], [-0.56, 4.32, 32.29], [-1.19, 6.19, 32.29], [0.07, 2.46, 32.35], [-2.09, 3.8, 31.12], [-6.17, 5.85, 42.89], [0.93, 4.84, 41.68], [-4.65, 6.36, 41.76], [-5.28, 8.25, 41.8], [2.07, 6.5, 41.8], [-6.17, 5.85, 40.52], [0.94, 4.82, 39.76], [-6.17, 5.85, 38.58], [2.46, 5.34, 38.58], [1.83, 7.22, 38.59], [-5.03, 7.52, 38.58], [0.94, 4.83, 37.37], [-6.16, 5.85, 36.62], [0.94, 4.84, 35.42], [-4.64, 6.36, 35.43], [-5.27, 8.24, 35.43], [2.07, 6.5, 35.42], [-6.16, 5.84, 34.26], [0.96, 4.85, 33.47], [-6.14, 5.86, 32.35], [2.49, 5.34, 32.26], [1.87, 7.22, 32.23], [-5.01, 7.51, 32.28], [0.96, 4.79, 31.05]], "largest_force_eV_per_A": 0.115}, "notes_on_the_results": {"warnings": ["The interface has rearranged, moving an atom of F in LaOF by 2.7 Å. The work includes that, and another search could end elsewhere."]}, "run_times": ["structure search with the learned potential PET-MAD and D3 (216 atoms): 625 s on 16 vCPUs (Intel Xeon).", "r²SCAN+rVV10 potentials and edges of a bulk crystal in our DFT code (6 atoms): 4 s on 16 vCPUs (AMD EPYC).", "HSE06 band edges of a bulk crystal in our DFT code (6 atoms): 8 s on 16 vCPUs (AMD EPYC).", "r²SCAN+rVV10 relaxation of a slab in our DFT code, 3 runs (96 to 216 atoms): 55 to 975 s each on 16 vCPUs (AMD EPYC, Intel Xeon).", "r²SCAN+rVV10 single point of a slab in our DFT code (216 atoms): 297 s on 60 vCPUs (Intel Xeon).", "r²SCAN+rVV10 single point of a slab in our DFT code, 2 runs (96 to 120 atoms): 69 to 76 s each on 16 vCPUs (AMD EPYC)."]}